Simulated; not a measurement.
{"property": "nucleation of a metal on a surface: a small cluster, flat against heaped", "metal": "Bi", "atoms": 5, "substrate": "W(110), with half a layer of O in threefold hollows (2×1)", "series": ["Bi clusters on W(110), with half a layer of O in threefold hollows (2×1), by the number of atoms", "Clusters of 5 atoms on W(110), with half a layer of O in threefold hollows (2×1), by the metal", "Clusters of 5 Bi atoms, by the substrate"], "slab": "The slab was cut from the bulk crystal, with 4 atomic layers. The lowest 2 are held at the bulk's places. Its cell has 72 atoms.", "method": "Plane-wave PAW DFT, with a dipole correction, a 3×3 k-mesh and 0.15 eV of Gaussian smearing, from which the energies are extrapolated to none. r²SCAN+rVV10 (cutoff 570 eV) chose the structures. RPBE (510 eV) and PBEsol (510 eV) relaxed those again wherever they give a value, with no wider search. All are on r²SCAN+rVV10's lattice. In the DFT code each final energy had a search for lower electronic states with collinear spins, which doesn't try every magnetic order. There is no spin–orbit, zero-point or thermal term, and no vibrations were calculated. The free atom is in each method's lowest state, which needn't be the real atom's.", "search": "The learned potentials PET-MAD-S v1.6.0 and PET-OMat-S v1.0.0 (with D3) and a third one relaxed 490 random, grown and altered starts, and any that split or came within 4.3 Å of its periodic image was dropped. r²SCAN+rVV10 at 450 eV on a 2×2 k-mesh shifted off Γ began to relax 23 of their low structures, and went on with 5, of which 3 had the full settings. A potential also chose some of the relaxations' steps, but every structure here ends on DFT's own forces (at most 0.06 eV/Å, or 0.08 in the other relaxed methods).", "definitions": "A cluster is heaped if an atom sits on top of others, or stands over 1.2 Å above one and clearly further from the slab, so an upright one counts. Any other is called flat, and can be tilted, puckered or even three-dimensional. Either may be a saddle. One under which a bond of the slab has parted counts apart, as reacted. Reactions, alloying and defects weren't searched for. But for their difference, the energies are of the lower of flat and heaped, and a positive binding is a gain.", "known_errors": "This method missed our own marks against measurements. In r²SCAN+rVV10, dimers' binding on metals had a median error of 47% (0.09 eV; always guessing the measured median gives 34%), too strong in 6 of 14, with the right sign in 10 of 11 changes over 0.1 eV. Lone atoms' binding, nearly all on metals, had a median error of 26% (0.53 eV; always guessing the measured median gives 15%), too strong in 21 of 26, with the right sign in 48 of 62 changes over 0.1 eV. Whether the flat cluster of six is the lower gave the observed wetting in 50 of 59 pairs, and wrongly said 'wets' in 9 and 'does not wet' in 0, while guessing that metals alone are wetted gets 50. No nitride, silica or passivated face was among these. A search of twice the effort from another seed, on 25 random pairs of this sort, ended over 0.1 eV lower for 8 of 129 structures and as much higher for 1 (by at most 1.2 eV, or 11% of that one's binding against free atoms). It found 6 forms that the first hadn't, and missed 3. With a denser mesh (and a metal one layer thicker) or a wider sheet, the binding per atom of 12 clusters of four against free atoms moved by at most 0.09 eV (2%). Heaped less flat moved by at most 0.11 eV (10% of its mean size), but for one case whose new search missed the lowest heap, by 2.0 eV.", "doubts": ["Some of these results are doubtful; see the notes after them."], "note": "Its flat form's atoms differ in height by 1.2 Å, so that form isn't a level layer.", "energies_eV": {"heaped less flat, for the whole cluster (positive if flat is lower)": {"r²SCAN+rVV10": 0.08, "PBEsol": 0.1}, "binding per atom, against lone adatoms": {"r²SCAN+rVV10": -0.2, "RPBE": -0.18, "PBEsol": -0.22}, "binding of the last atom, against a lone adatom": {"r²SCAN+rVV10": -0.08, "RPBE": -0.09, "PBEsol": -0.09}, "binding per atom, against free atoms": {"r²SCAN+rVV10": 2.8, "RPBE": 2.16, "PBEsol": 3.12}, "binding against two clusters, of 3 and 2 atoms": {"r²SCAN+rVV10": -0.82, "RPBE": -0.67, "PBEsol": -0.99}}, "agreement_on_the_sign": {"heaped less flat, for the whole cluster (positive if flat is lower)": "all 2 methods agree", "binding per atom, against lone adatoms": "all 3 methods agree"}, "changes_of_form": ["In RPBE the flat cluster became heaped."], "structures_in_r²SCAN+rVV10": {"surface_cell_ang": [[10.95, 0.0], [-3.65, 10.32]], "flat": {"shape": "three-dimensional", "raised_atoms": 0, "distances_between_neighbours_ang": [3.03, 3.08, 3.17, 3.28, 3.36], "each_atom's_nearest_in_the_slab_ang": ["O 2.27", "W 2.93, W 3.12, O 3.13, W 3.23, O 3.31", "W 2.82, W 2.90, O 2.94, W 3.01", "W 2.84, O 2.88, W 2.98, W 3.04, O 3.21, O 3.24", "O 2.88, W 2.92"], "heights_over_the_clean_slab's_highest_atom_but_H_ang": [2.32, 1.51, 1.18, 1.22, 1.59], "largest_move_of_a_slab_atom_but_H_ang": 0.17, "bader_charge_e": 0.53, "atoms'_Hirshfeld_moments_muB": [0.0, 0.0, 0.0, 0.0, 0.0], "moment_of_the_cell_muB": 0.0, "work_function_eV": 4.08, "binding_within_the_cluster_lifted_off_and_frozen_eV": 5.25, "binding_of_that_frozen_cluster_to_the_slab_eV": 8.76, "distance_to_its_periodic_image_ang": 4.6, "atoms_from_its_middle_ang": ["Bi -0.54 -1.17 0.76", "Bi 1.14 1.39 -0.06", "Bi -0.16 4.46 -0.39", "Bi -2.83 -3.25 -0.35", "Bi 2.39 -1.43 0.03"], "nearest_slab_atoms_ang": ["O -0.78 -1.07 -1.49", "W 0.48 5.86 -2.75", "W -2.26 -1.88 -2.76", "O 4.77 -1.05 -1.55", "O -5.43 -3.64 -1.53", "W -1.31 3.14 -2.70", "W 3.21 -1.91 -2.73", "W 2.30 0.67 -2.65", "O -2.83 4.05 -1.56", "W -4.02 -4.62 -2.71", "W 1.39 3.27 -2.67", "W -1.35 -4.47 -2.71", "W -0.35 0.60 -2.68", "O 3.89 1.54 -1.55", "O 0.15 -3.69 -1.54", "W -2.14 5.74 -2.70", "O -1.81 1.46 -1.54", "O 2.92 4.06 -1.52", "W 0.59 -2.01 -2.70", "W -4.87 -2.01 -2.71"]}, "heaped": {"shape": "three-dimensional", "raised_atoms": 1, "distances_between_neighbours_ang": [3.01, 3.04, 3.06, 3.08, 3.09], "each_atom's_nearest_in_the_slab_ang": ["O 2.98, W 3.02, W 3.23, O 3.33, W 3.38", "O 2.89, W 2.91, W 2.92, W 3.00, O 3.24", "W 2.94, O 2.97, W 3.20, W 3.22", "O 2.91", "W 3.01, O 3.16, W 3.22, W 3.25, O 3.46"], "heights_over_the_clean_slab's_highest_atom_but_H_ang": [1.61, 1.28, 1.51, 2.85, 1.53], "largest_move_of_a_slab_atom_but_H_ang": 0.13, "bader_charge_e": 0.42, "atoms'_Hirshfeld_moments_muB": [0.0, 0.0, 0.0, 0.0, 0.0], "moment_of_the_cell_muB": 0.0, "work_function_eV": 4.36, "binding_within_the_cluster_lifted_off_and_frozen_eV": 6.97, "binding_of_that_frozen_cluster_to_the_slab_eV": 6.96, "distance_to_its_periodic_image_ang": 5.1, "atoms_from_its_middle_ang": ["Bi 3.19 -1.35 -0.15", "Bi -3.58 1.58 -0.48", "Bi -2.25 -1.16 -0.24", "Bi 0.46 -0.59 1.09", "Bi 2.18 1.52 -0.22"], "nearest_slab_atoms_ang": ["O -6.18 1.59 -1.74", "O 0.29 -1.10 -1.76", "W -4.83 0.55 -2.89", "W -2.14 0.68 -2.85", "W -1.23 -1.89 -2.90", "O 5.72 -1.13 -1.70", "W -3.05 3.27 -2.90", "W 3.31 0.65 -2.87", "W 4.24 -1.91 -2.93", "O -0.59 1.57 -1.74", "W 0.69 0.59 -2.93", "W -3.87 -2.01 -2.89", "W 1.63 -2.02 -2.90", "W 2.42 3.28 -2.94"]}}, "lone_adatom": {"binding_against_the_free_atom_eV": {"r²SCAN+rVV10": 3.01, "RPBE": 2.33, "PBEsol": 3.34}, "in_r²SCAN+rVV10": {"each_atom's_nearest_in_the_slab_ang": ["W 2.81, W 2.89, W 2.94, O 2.99"], "heights_over_the_clean_slab's_highest_atom_but_H_ang": [1.17], "largest_move_of_a_slab_atom_but_H_ang": 0.17, "bader_charge_e": 0.08, "atoms'_Hirshfeld_moments_muB": [0.0], "moment_of_the_cell_muB": 0.0, "work_function_eV": 4.89}}, "free_atom's_unpaired_electrons": {"r²SCAN+rVV10": 3.0, "RPBE": 3.0, "PBEsol": 3.0}, "clean_slab_in_r²SCAN+rVV10": {"work_function_eV": 5.13}, "other_runs": "Those of the lone adatom, the clean slab and the other references are in this pair's record of two atoms, and each smaller cluster's in its own.", "notes_on_the_results": {"doubts": ["With 4 Bi a learned potential gave a lower structure that came too near its periodic image, such as an endless chain, so a larger cell may hold a lower and longer shape."]}, "run_times": ["relaxations with a learned potential, and not DFT, 5 runs (77 atoms): 1 to 19 s each on one shared H100.", "search for a cluster's structures on the learned potential PET-MAD-S v1.6.0 (77 atoms): 241 s on 8 vCPUs (Intel Xeon).", "search for a cluster's structures on the learned potential PET-OMat-S v1.0.0 (77 atoms): 219 s on 8 vCPUs (Intel Xeon).", "r²SCAN+rVV10 points of a first look at a cluster, in the DFT code, 8 runs (77 atoms): 10 to 14 s each on one H100.", "r²SCAN+rVV10 points of a first look at a cluster (first steps chosen on PET-MAD-S v1.6.0, corrected to them), in the DFT code, 10 runs (77 atoms): 17 to 29 s each on one H100.", "r²SCAN+rVV10 points of a first look at a cluster (first steps chosen on PET-OMat-S v1.0.0, corrected to them), in the DFT code, 5 runs (77 atoms): 16 to 17 s each on one H100.", "r²SCAN+rVV10 points that relax a cluster (first steps chosen on PET-MAD-S v1.6.0, corrected to them), in the DFT code, 2 runs (77 atoms): 16 s each on one H100.", "r²SCAN+rVV10 points that relax a cluster (first steps chosen on PET-OMat-S v1.0.0, corrected to them), in the DFT code (77 atoms): 22 s on one H100.", "r²SCAN+rVV10 points that relax a cluster, with the search for lower states (first steps chosen on PET-MAD-S v1.6.0, corrected to them), in the DFT code, 2 runs (77 atoms): 48 to 62 s each on one H100.", "r²SCAN+rVV10 points that relax a cluster, with the search for lower states, in the DFT code (77 atoms): 48 s on one H100.", "RPBE points that relax a cluster, with the search for lower states (first steps chosen on PET-MAD-S v1.6.0, corrected to them), in the DFT code (77 atoms): 44 s on one H100.", "PBEsol points that relax a cluster, with the search for lower states (first steps chosen on PET-MAD-S v1.6.0, corrected to them), in the DFT code (77 atoms): 35 s on one H100.", "r²SCAN+rVV10 single points of a cluster lifted off its slab, with the search for lower states, in the DFT code, 2 runs (5 atoms): 17 to 18 s each on one H100.", "RPBE points that relax a cluster, with the search for lower states, in the DFT code (77 atoms): 32 s on one H100.", "PBEsol points that relax a cluster, with the search for lower states, in the DFT code (77 atoms): 29 s on one H100."]}